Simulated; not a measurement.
{"material": "amorphous Si₇₆Y₁₄Al₁₀ oxide", "family": "silicate, aluminate and oxynitride glasses", "design": {"Al": 10, "Mg": 0, "Sr": 0, "La": 0, "Y": 14, "Sc": 0, "Ta": 0, "Ti": 0, "nitrogen": 0}, "nominal_atomic_percent": {"Si": 26.39, "Y": 4.86, "Al": 3.47, "O": 65.28}, "method": "One small cell of this glass, which a learned potential quenched from the melt. r²SCAN in the DFT code relaxed the atoms without spin, in a cell whose volume the potential had set, and HSE06 was run on the result. A gap lies between a cell's highest filled and lowest empty levels at Γ, so tail and defect states count. The formation energy is from the elements' crystals and O₂ and N₂ molecules, with no correction. The quench is many orders of magnitude faster than any real melt's, and the glass has no hydrogen or pores, so a deposited film may be denser or lighter. This composition may crystallise or unmix when it is really melted.", "check_against_measurements": "None of these values has been checked against measurements.", "atoms_in_the_cell": {"Al": 2, "O": 51, "Si": 21, "Y": 4}, "shows_crystalline_order": false, "formation_energy_ev_per_atom": -3.039, "r2scan_gap_ev": 4.824, "hse06_gap_ev": 5.835, "relaxation": {"converged": true, "steps": 7, "energy_change_ev": -0.126, "largest_force_left_ev_per_angstrom": 0.046}, "structure_from_the_learned_potential": {"cubic_cell_side_angstrom": 10.475, "positions_angstrom": {"Al": [[4.597, 5.788, 2.952], [2.285, 10.222, 5.14]], "O": [[6.667, 9.975, 9.997], [7.81, 8.133, 1.065], [8.566, 2.711, 1.082], [3.752, 6.451, 4.276], [0.715, 5.522, 5.205], [2.576, 6.573, 6.67], [3.099, 1.105, 5.814], [1.064, 1.404, 1.866], [4.325, 3.422, 5.9], [5.232, 8.209, 0.794], [5.606, 7.77, 8.82], [9.92, 5.011, 10.268], [7.839, 7.24, 6.168], [4.134, 9.837, 9.27], [5.086, 3.955, 3.404], [6.537, 5.642, 7.819], [1.862, 6.316, 10.087], [0.575, 0.75, 7.64], [9.308, 9.833, 9.97], [2.461, 1.354, 9.351], [3.093, 8.79, 5.527], [6.41, 3.042, 8.854], [9.468, 3.717, 4.85], [6.281, 5.233, 5.282], [0.582, 4.298, 2.819], [8.991, 9.585, 6.764], [10.182, 7.523, 9.527], [0.038, 7.639, 6.375], [0.499, 0.048, 5.242], [5.139, 7.31, 6.281], [8.189, 0.131, 1.682], [1.715, 3.172, 4.936], [6.355, 1.838, 2.503], [0.243, 8.816, 1.431], [3.179, 0.035, 1.008], [8.715, 1.578, 3.583], [9.132, 8.646, 4.281], [6.893, 2.772, 5.09], [4.321, 5.404, 9.394], [6.657, 6.028, 10.473], [1.502, 9.415, 9.649], [0.023, 2.655, 9.243], [3.648, 5.709, 1.524], [2.488, 3.866, 10.396], [2.165, 10.192, 3.394], [0.485, 5.576, 7.905], [6.152, 6.483, 2.571], [8.971, 1.608, 6.239], [4.913, 3.145, 0.787], [3.663, 1.855, 2.786], [2.263, 2.932, 7.506]], "Si": [[9.096, 8.232, 5.821], [6.473, 6.43, 6.356], [0.124, 8.863, 10.322], [0.516, 4.169, 4.392], [3.072, 5.363, 0.093], [3.633, 7.301, 5.625], [2.842, 2.662, 5.965], [9.98, 0.353, 6.502], [2.761, 10.334, 9.952], [7.911, 1.684, 2.129], [7.992, 9.612, 0.393], [1.222, 1.991, 8.425], [4.973, 2.661, 2.274], [2.515, 0.803, 2.272], [0.971, 6.347, 6.545], [5.376, 8.992, 9.839], [5.643, 3.797, 5.004], [5.753, 6.187, 9.12], [6.487, 7.191, 1.194], [0.361, 6.066, 9.461], [8.489, 2.46, 4.972]], "Y": [[8.307, 3.574, 9.503], [0.554, 3.35, 0.956], [10.228, 10.011, 3.081], [4.361, 2.978, 9.226]]}}, "structure_relaxed_by_dft": {"cubic_cell_side_angstrom": 10.475, "positions_angstrom": {"Al": [[4.604, 5.814, 2.958], [2.299, 10.203, 5.122]], "O": [[6.634, 10.008, 9.999], [7.778, 8.144, 1.029], [8.543, 2.69, 1.066], [3.742, 6.373, 4.314], [0.812, 5.458, 5.264], [2.634, 6.581, 6.724], [3.121, 1.07, 5.828], [1.054, 1.435, 1.856], [4.324, 3.391, 5.849], [5.202, 8.246, 0.801], [5.524, 7.805, 8.819], [9.89, 5.038, 10.262], [7.894, 7.187, 6.204], [4.107, 9.88, 9.268], [5.128, 3.96, 3.389], [6.489, 5.686, 7.842], [1.836, 6.345, 10.158], [0.578, 0.775, 7.614], [9.27, 9.836, 9.935], [2.46, 1.387, 9.332], [3.093, 8.756, 5.475], [6.442, 3.046, 8.836], [9.492, 3.7, 4.9], [6.29, 5.219, 5.32], [0.583, 4.321, 2.849], [9.036, 9.53, 6.806], [10.172, 7.542, 9.478], [0.1, 7.606, 6.365], [0.509, 10.463, 5.245], [5.181, 7.363, 6.235], [8.195, 0.12, 1.672], [1.702, 3.076, 4.886], [6.34, 1.804, 2.499], [0.221, 8.804, 1.39], [3.163, 0.081, 1.003], [8.73, 1.606, 3.55], [9.152, 8.596, 4.309], [6.908, 2.766, 5.089], [4.28, 5.401, 9.384], [6.57, 6.062, 0.017], [1.47, 9.458, 9.633], [0.038, 2.681, 9.222], [3.681, 5.726, 1.516], [2.476, 3.876, 10.435], [2.156, 10.213, 3.38], [0.54, 5.566, 7.942], [6.144, 6.549, 2.605], [8.965, 1.538, 6.195], [4.945, 3.131, 0.784], [3.65, 1.885, 2.784], [2.255, 2.954, 7.461]], "Si": [[9.142, 8.189, 5.848], [6.486, 6.444, 6.37], [0.094, 8.878, 10.29], [0.537, 4.145, 4.412], [3.052, 5.372, 0.112], [3.654, 7.286, 5.636], [2.84, 2.624, 5.932], [9.994, 0.308, 6.493], [2.728, 10.372, 9.952], [7.898, 1.661, 2.122], [7.967, 9.618, 0.373], [1.232, 2.018, 8.399], [4.976, 2.66, 2.27], [2.492, 0.838, 2.27], [1.039, 6.319, 6.587], [5.337, 9.028, 9.851], [5.657, 3.793, 4.998], [5.691, 6.23, 9.135], [6.446, 7.223, 1.21], [0.361, 6.08, 9.481], [8.502, 2.446, 4.955]], "Y": [[8.325, 3.531, 9.505], [0.526, 3.382, 0.986], [10.227, 9.953, 3.089], [4.404, 3.001, 9.233]]}}, "run_times": ["a learned potential's quench at 7 K/ps in LAMMPS, 4 melts to a run, 4 runs (398 to 400 atoms): 3,426 to 4,750 s each on 4 vCPUs (AMD EPYC).", "a learned potential's quench of 6 small cells in LAMMPS (78 atoms): 223 s on 4 vCPUs (AMD EPYC).", "r²SCAN relaxation, 6 runs (78 to 83 atoms): 23 to 88 s each on 16 vCPUs (AMD EPYC, Intel Xeon).", "r²SCAN single point, 6 runs (78 to 83 atoms): 5 to 11 s each on 16 vCPUs (AMD EPYC).", "HSE06 single point, 6 runs (78 to 83 atoms): 12 to 55 s each on 16 vCPUs (AMD EPYC, Intel Xeon)."]}